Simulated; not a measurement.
{"material": "P-6m2 TaN(11-20) on Cmcm Ca₃VN₃(010)", "family": "metals on semiconductors and insulators", "design": {"substrate": "Ca3VN3", "film": "TaN P-6m2", "fit": 1}, "method": "One abrupt interface between two stoichiometric slabs in vacuum, at 0 K, with the film strained to the substrate. Indices are on the axes of each space group's standard setting. Each crystal was relaxed beforehand in r²SCAN+rVV10 in VASP. The learned potential PET-MAD ranked its faces and endings, and with D3 chose the arrangement, and but for magnetic metals and some other magnets set the film's thinning and inner displacements and each slab's far face, which DFT holds as they are. r²SCAN+rVV10 in our DFT code (PAW, 480 eV, dipole correction) relaxed up to 6 Å on each side of the interface, and the same atoms of each slab alone, for up to three pairs of endings. The values are those of the pair with the highest work of separation less the cost of its two cuts, which is the potential's less what the bare slabs gain in DFT. Band edges are those of the unstrained bulk crystals in HSE06, plus any spin–orbit shift from r²SCAN in VASP, lined up by the atoms' potentials in each slab's middle, and followed to the interface along any field there.", "check_against_measurements": {"summary": "The barriers were compared with published measurements on 249 pairs, whatever face was measured and with a pair's two barriers related by its measured gap, and were 0.45 eV off for electrons and 0.53 for holes (root mean square), with the largest misses on wide gaps. Their differences between two substrates under one metal beat predicting none, though for electrons only narrowly without the gaps of over 5 eV, but those between two metals on one substrate didn't: they were 0.44 eV off against 0.38, though 70% of those measured at 0.2 eV or more had the right sign. The works were compared with those of 62 pairs, mostly from liquid drops on ceramics or glass and then raised by 28% (the median by which the solid metals' calculated surface energies exceed their liquids' measured surface tensions), and were 0.76 J/m² too high on average, most of all on nitrides, SiC and diamond, and their differences were worse than predicting none (1.04 against 0.54 J/m²). The dipole is unchecked. Where two metals' barriers were calculated to differ by 0.65 eV or more, the measured difference was typically a third of that, so a ranking of metals is the calculation's, and may not hold in real contacts. The 25 electron barriers that were calculated at 0.6 eV or less, with 1.5 eV or more for holes, were 0.5 eV too low on average. About a fifth of the library was added after this comparison: most of its magnets, ordered alloys and semimetals, every crystal of over 24 atoms, and those with Pr, Nd or a noble gas. Eleven electron barriers with those metals, seven of them Cr's, were then 0.77 eV off, or 0.43 without Cr on BN, which was 2.2 eV too low. Three more were stopped unfinished.", "properties": {"electron barrier": {"bar": "missed, with an error in a change of substrate of 0.63 eV, against a bar of 0.40 and 1.31 for predicting no change", "least_change_taken_as_resolved": "0.65 eV"}, "hole barrier": {"bar": "missed, with an error in a change of substrate of 0.80 eV, against a bar of 0.40 and 1.71 for predicting no change", "least_change_taken_as_resolved": "0.8 eV"}}, "failed": {"a barrier's change between two metals on one substrate": "an error of 0.44 eV, against a bar of 0.40 and 0.38 for predicting no change", "work of separation": "an error in a change of 1.04 J/m², against a bar of 0.45 and 0.54 for predicting no change"}}, "known_limit": "Against measurements of liquid metals on crystals with a gap, this method's works of separation did worse than predicting no change. They are those of ideal, clean faces, and can be many times the measured ones, above all on diamond, SiC and nitrides.", "warnings": ["Nothing tests how far the two crystals would react in time, or whether this interface could be grown. Other faces, endings or oxygen contents can give very different values."], "substrate": {"formula": "Ca3VN3", "space_group": "Cmcm", "lattice_lengths_A": [8.495, 10.317, 5.046], "face": "(010)", "cells_in_the_ending": 1, "outer_planes_before_relaxing": "Ca₃N₃, V at 0.9 Å, V at 2.0 Å, Ca₃N₃ at 2.8 Å", "on_the_relaxed_bare_face": "each element's outermost atom lies at a depth of 0.0 Å for Ca, 0.3 Å for N and 1.0 Å for V", "hse06_gap_eV": 1.91, "r2scan_rvv10_gap_without_spin_orbit_coupling_eV": 1.05, "spin_orbit_coupling_included": false, "bare_ionisation_energy_eV": 2.88, "bare_electron_affinity_eV": 0.97}, "film": {"formula": "TaN", "space_group": "P-6m2", "lattice_lengths_A": [2.931, 2.931, 2.881], "face": "(11-20)", "cells_in_the_ending": 1, "outer_planes_before_relaxing": "TaN, TaN at 1.5 Å, TaN at 2.9 Å", "on_the_relaxed_bare_face": "each element's outermost atom lies at a depth of 0.0 Å for Ta and 0.1 Å for N", "note": "The lattice lengths are the unstrained crystal's, and the bare levels the strained film's.", "bare_work_function_eV": 4.77}, "fit": "3 cells of TaN(11-20) on 1 of Ca₃VN₃(010), with [1-100] along [001], in 42.9 Å² and 118 atoms; the film is strained by −0.6% and −1.7% in the plane and +0.5% along its normal", "values": {"electron_barrier_eV": 0.39, "hole_barrier_eV": 1.51, "work_of_separation_J_per_m2": 2.41, "shortest_distance_across_A": 2.26, "interface_dipole_eV": 3.41}, "standard_errors": {}, "definitions": {"electron_barrier_eV": "The substrate's conduction edge less the Fermi level.", "hole_barrier_eV": "The Fermi level less the substrate's valence edge.", "work_of_separation_J_per_m2": "The energy to part the interface into two relaxed slabs, with the film still strained.", "shortest_distance_across_A": "The shortest distance between an atom of the substrate and one of the film.", "interface_dipole_eV": "How far joining raises the film's levels against the substrate's, from where a common vacuum level puts them."}, "search": ["the learned potential PET-MAD, with D3's dispersion, relaxed 32 placings, and has a work of separation of 2.85 J/m² for this one", "Ca₃VN₃ ends, before relaxing and in one cell of its face, in Ca₃N₃, V at 0.9 Å, V at 2.0 Å, Ca₃N₃ at 2.8 Å", "TaN ends, before relaxing and in one cell of its face, in TaN, TaN at 1.5 Å, TaN at 2.9 Å"], "other_endings": [], "bonding": "shortest distance across 2.26 Å (Ta–N, the film's atom first); contacts within 1.17 times their covalent radii and 0.7 Å of both atoms' shortest: Ta–N 9.3 per nm² at 2.26–2.27 Å, N–Ca 4.7 per nm² at 2.36 Å, Ta–V 2.3 per nm² at 2.81 Å", "structure": {"cell_A": [[5.046, 0.0, 0.0], [0.0, 8.495, 0.0], [0.0, 0.0, 50.4]], "symbols": "Ca Ca Ca N N N V V N N N Ca Ca Ca Ca Ca Ca N N N V V N N N Ca Ca Ca Ca Ca Ca N N N V V N N N Ca Ca Ca Ca Ca Ca N N N V V N N N Ca Ca Ca Ca Ca Ca N N N V V N N N Ca Ca Ca Ta N Ta N Ta N Ta N Ta N Ta N Ta N Ta N Ta N Ta N Ta N Ta N Ta N Ta N Ta N Ta N Ta N Ta N Ta N Ta N Ta N Ta N Ta N Ta N", "substrate_atoms": 70, "positions_from_the_learned_potential_A": [[1.26, 4.25, 7.14], [3.78, 1.92, 7.43], [3.79, 6.57, 7.43], [1.25, 6.8, 7.51], [1.26, 1.68, 7.52], [3.78, 4.24, 7.5], [1.27, 8.49, 8.16], [3.79, 4.24, 9.28], [1.26, 8.49, 9.97], [3.78, 5.91, 9.99], [3.78, 2.59, 9.99], [1.26, 2.42, 10.06], [1.26, 6.07, 10.06], [3.79, 8.49, 10.15], [1.26, 0.0, 12.36], [3.78, 6.06, 12.44], [3.78, 2.43, 12.44], [1.26, 2.6, 12.53], [1.26, 5.89, 12.53], [3.78, 0.0, 12.56], [1.26, 4.25, 13.28], [3.78, 0.0, 14.37], [1.26, 4.25, 15.09], [3.78, 1.64, 15.12], [3.78, 6.85, 15.12], [1.26, 6.68, 15.21], [1.26, 1.82, 15.21], [3.78, 4.25, 15.28], [1.26, 4.25, 17.52], [3.78, 1.82, 17.6], [3.78, 6.68, 17.6], [1.26, 6.85, 17.69], [1.26, 1.64, 17.69], [3.78, 4.25, 17.71], [1.26, 0.0, 18.44], [3.78, 4.25, 19.53], [1.26, 0.0, 20.25], [3.78, 5.89, 20.28], [3.78, 2.6, 20.28], [1.26, 2.43, 20.37], [1.26, 6.06, 20.37], [3.78, 0.0, 20.44], [1.26, 0.0, 22.68], [3.78, 6.06, 22.75], [3.78, 2.43, 22.75], [1.26, 2.6, 22.85], [1.26, 5.89, 22.85], [3.78, 0.0, 22.87], [1.26, 4.25, 23.6], [3.78, 0.0, 24.69], [1.26, 4.25, 25.41], [3.78, 1.64, 25.44], [3.78, 6.85, 25.44], [1.26, 6.68, 25.53], [1.26, 1.82, 25.53], [3.78, 4.25, 25.6], [1.27, 4.25, 28.04], [3.78, 1.86, 27.78], [3.78, 6.63, 27.78], [1.27, 6.81, 27.9], [1.27, 1.69, 27.9], [3.78, 4.25, 28.39], [1.24, 0.0, 28.59], [3.79, 4.24, 30.23], [1.11, 8.49, 30.3], [3.83, 5.77, 31.37], [3.82, 2.71, 31.37], [1.16, 2.28, 31.03], [1.17, 6.22, 31.03], [3.74, 0.01, 30.49], [0.91, 4.24, 43.26], [4.47, 5.66, 43.2], [3.56, 4.24, 41.9], [1.87, 5.66, 41.89], [1.02, 4.24, 40.39], [4.39, 5.66, 40.37], [3.55, 4.24, 38.93], [1.87, 5.66, 38.92], [1.03, 4.24, 37.45], [4.39, 5.65, 37.46], [3.55, 4.24, 35.97], [1.86, 5.66, 36.01], [1.01, 4.24, 34.49], [4.37, 5.64, 34.49], [3.41, 4.24, 32.96], [1.88, 5.65, 33.2], [0.91, 7.07, 43.26], [4.47, 8.49, 43.2], [3.56, 7.07, 41.9], [1.87, 8.49, 41.89], [1.02, 7.07, 40.39], [4.39, 8.49, 40.37], [3.55, 7.07, 38.93], [1.87, 8.49, 38.92], [1.03, 7.07, 37.45], [4.4, 8.49, 37.46], [3.55, 7.07, 36.0], [1.87, 8.49, 36.02], [1.03, 7.08, 34.49], [4.37, 8.49, 34.52], [3.47, 7.06, 33.13], [1.99, 8.49, 33.2], [0.91, 1.41, 43.26], [4.47, 2.83, 43.2], [3.56, 1.41, 41.9], [1.87, 2.82, 41.89], [1.02, 1.41, 40.39], [4.39, 2.82, 40.37], [3.55, 1.41, 38.93], [1.87, 2.82, 38.92], [1.03, 1.41, 37.45], [4.39, 2.83, 37.46], [3.55, 1.41, 36.0], [1.86, 2.82, 36.01], [1.03, 1.4, 34.49], [4.37, 2.84, 34.49], [3.47, 1.43, 33.13], [1.88, 2.83, 33.2]], "relaxed_positions_A": [[1.26, 4.25, 7.14], [3.78, 1.92, 7.43], [3.79, 6.57, 7.43], [1.25, 6.8, 7.51], [1.26, 1.68, 7.52], [3.78, 4.24, 7.5], [1.27, 8.49, 8.16], [3.79, 4.24, 9.28], [1.26, 8.49, 9.97], [3.78, 5.91, 9.99], [3.78, 2.59, 9.99], [1.26, 2.42, 10.06], [1.26, 6.07, 10.06], [3.79, 8.49, 10.15], [1.26, 0.0, 12.36], [3.78, 6.06, 12.44], [3.78, 2.43, 12.44], [1.26, 2.6, 12.53], [1.26, 5.89, 12.53], [3.78, 0.0, 12.56], [1.26, 4.25, 13.28], [3.78, 0.0, 14.37], [1.26, 4.25, 15.09], [3.78, 1.64, 15.12], [3.78, 6.85, 15.12], [1.26, 6.68, 15.21], [1.26, 1.82, 15.21], [3.78, 4.25, 15.28], [1.26, 4.25, 17.52], [3.78, 1.82, 17.6], [3.78, 6.68, 17.6], [1.26, 6.85, 17.69], [1.26, 1.64, 17.69], [3.78, 4.25, 17.71], [1.26, 0.0, 18.44], [3.78, 4.25, 19.53], [1.26, 0.0, 20.25], [3.78, 5.89, 20.28], [3.78, 2.6, 20.28], [1.26, 2.43, 20.37], [1.26, 6.06, 20.37], [3.78, 0.0, 20.44], [1.26, 0.0, 22.68], [3.78, 6.06, 22.75], [3.78, 2.43, 22.75], [1.26, 2.6, 22.85], [1.26, 5.89, 22.85], [3.78, 0.0, 22.87], [1.26, 4.25, 23.6], [3.78, 0.0, 24.69], [1.26, 4.25, 25.41], [3.78, 1.64, 25.44], [3.78, 6.85, 25.44], [1.26, 6.68, 25.53], [1.26, 1.82, 25.53], [3.78, 4.25, 25.6], [1.27, 4.25, 28.04], [3.79, 1.85, 27.81], [3.79, 6.64, 27.81], [1.27, 6.79, 27.9], [1.27, 1.7, 27.9], [3.78, 4.25, 28.41], [1.26, -0.0, 28.58], [3.8, 4.24, 30.24], [1.18, 8.49, 30.31], [3.77, 5.74, 31.37], [3.77, 2.75, 31.37], [1.18, 2.24, 31.09], [1.18, 6.25, 31.09], [3.79, 0.0, 30.52], [0.9, 4.24, 43.34], [4.46, 5.66, 43.28], [3.55, 4.24, 41.99], [1.85, 5.66, 41.97], [1.01, 4.24, 40.47], [4.37, 5.66, 40.46], [3.53, 4.24, 39.01], [1.86, 5.66, 39.01], [1.01, 4.24, 37.52], [4.38, 5.65, 37.53], [3.54, 4.24, 36.04], [1.84, 5.66, 36.06], [1.02, 4.24, 34.56], [4.38, 5.64, 34.56], [3.44, 4.24, 33.03], [1.89, 5.65, 33.26], [0.9, 7.08, 43.34], [4.46, 8.49, 43.28], [3.55, 7.08, 41.99], [1.85, 8.49, 41.97], [1.01, 7.07, 40.47], [4.37, 8.49, 40.46], [3.53, 7.07, 39.01], [1.86, 8.49, 39.01], [1.01, 7.07, 37.53], [4.37, 8.49, 37.54], [3.54, 7.07, 36.07], [1.84, 8.49, 36.07], [1.02, 7.08, 34.56], [4.38, 8.49, 34.59], [3.48, 7.08, 33.18], [1.99, 8.49, 33.25], [0.9, 1.41, 43.34], [4.46, 2.83, 43.28], [3.55, 1.41, 41.99], [1.85, 2.82, 41.97], [1.01, 1.41, 40.47], [4.37, 2.83, 40.46], [3.53, 1.41, 39.01], [1.86, 2.83, 39.01], [1.01, 1.41, 37.53], [4.38, 2.83, 37.53], [3.54, 1.41, 36.07], [1.84, 2.83, 36.06], [1.02, 1.4, 34.56], [4.38, 2.85, 34.56], [3.48, 1.4, 33.18], [1.89, 2.84, 33.26]], "largest_force_eV_per_A": 0.03}, "run_times": ["structure search with the learned potential PET-MAD and D3 (118 atoms): 156 s on 16 vCPUs (AMD EPYC).", "r²SCAN+rVV10 potentials and edges of a bulk crystal in our DFT code (14 atoms): 5 s on 16 vCPUs (AMD EPYC).", "HSE06 band edges of a bulk crystal in our DFT code (14 atoms): 10 s on 16 vCPUs (AMD EPYC).", "r²SCAN+rVV10 relaxation of a slab in our DFT code, 3 runs (48 to 118 atoms): 50 to 245 s each on 16 vCPUs (AMD EPYC).", "r²SCAN+rVV10 single point of a slab in our DFT code, 3 runs (48 to 118 atoms): 24 to 445 s each on 16 vCPUs (AMD EPYC, Intel Xeon)."]}